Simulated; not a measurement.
{"material": "Fm-3m BaO(100) on I4₁/amd TiO₂(112)", "family": "junctions of semiconductors and insulators", "design": {"substrate": "TiO2 I4_1/amd", "film": "BaO", "fit": 1}, "method": "One abrupt interface between two stoichiometric slabs in vacuum, at 0 K, with the film strained to the substrate. Indices are on the axes of each space group's standard setting. Each crystal was relaxed beforehand in r²SCAN+rVV10 in VASP. The learned potential PET-MAD ranked its faces and endings, and with D3 chose the arrangement, and but for magnetic metals and some other magnets set the film's thinning and inner displacements and each slab's far face, which DFT holds as they are. r²SCAN+rVV10 in our DFT code (PAW, 480 eV, dipole correction) relaxed up to 6 Å on each side of the interface, and the same atoms of each slab alone, for up to three pairs of endings. The values are those of the pair with the highest work of separation less the cost of its two cuts, which is the potential's less what the bare slabs gain in DFT. Band edges are those of the unstrained bulk crystals in HSE06, plus any spin–orbit shift from r²SCAN in VASP, lined up by the atoms' potentials in each slab's middle, and followed to the interface along any field there.", "check_against_measurements": {"summary": "The valence offsets were compared with published measurements on 103 pairs, whatever face was measured, and the conduction offsets on 40, many of them derived from measured gaps. They were 0.91 and 0.93 eV off (root mean square). Half of the valence offsets were within 0.38 eV, but 19 missed by over 1 eV, and the worst by 3.9 eV. Sorted afterwards, those with a face that is said to be made neutral by a partly filled plane, or with a warning of a field, did no better than predicting no change, and those with a gap of over 6 eV were about 1.2 eV off. The work and the dipole are unchecked. About a fifth of the library was added after this comparison: most of its magnets, ordered alloys and semimetals, every crystal of over 24 atoms, and those with Pr, Nd or a noble gas.", "properties": {"valence offset": {"bar": "missed, with a mean error in a change of 0.92 eV, against a bar of 0.35 and 1.76 for predicting no change", "least_change_taken_as_resolved": "0.95 eV"}, "conduction offset": {"bar": "missed, with a mean error in a change of 0.70 eV, against a bar of 0.35 and 1.42 for predicting no change", "least_change_taken_as_resolved": "0.95 eV"}}}, "known_limit": "Our DFT code often warns that a k-mesh, which is shifted off Γ, lacks the crystal's symmetry. For 107 bulk crystals with that warning, the HSE06 gaps were within 0.1 eV of VASP's. Its effect on the slabs is untested.", "warnings": ["Nothing tests how far the two crystals would react in time, or whether this interface could be grown. Other faces, endings or oxygen contents can give very different values."], "caution": "Some of these results are doubtful; see the notes after them.", "substrate": {"formula": "TiO2", "space_group": "I4_1/amd", "lattice_lengths_A": [3.785, 3.785, 9.516], "face": "(112)", "cells_in_the_ending": 1, "outer_planes_before_relaxing": "O₂, Ti₂ at 1.0 Å, O₂ at 1.9 Å, O₂ at 2.3 Å", "on_the_relaxed_bare_face": "each element's outermost atom lies at a depth of 0.0 Å for O and 1.0 Å for Ti", "hse06_gap_eV": 3.59, "r2scan_rvv10_gap_without_spin_orbit_coupling_eV": 2.48, "spin_orbit_coupling_included": false, "bare_ionisation_energy_eV": 8.77, "bare_electron_affinity_eV": 5.17}, "film": {"formula": "BaO", "space_group": "Fm-3m", "lattice_lengths_A": [5.516, 5.516, 5.516], "face": "(100)", "cells_in_the_ending": 1, "outer_planes_before_relaxing": "BaO, BaO at 2.8 Å", "on_the_relaxed_bare_face": "each element's outermost atom lies at a depth of 0.0 Å for Ba and 0.2 Å for O", "note": "The lattice lengths are the unstrained crystal's, and the bare levels the strained film's.", "hse06_gap_eV": 3.23, "r2scan_rvv10_gap_without_spin_orbit_coupling_eV": 2.27, "spin_orbit_coupling_included": true, "bare_ionisation_energy_eV": 3.88, "bare_electron_affinity_eV": 0.65}, "fit": "2 cells of BaO(100) on 1 of TiO₂(112), with [010] along [1-10], in 29.2 Å² and 76 atoms; the film is strained by −1.0% and −3.0% in the plane and +1.7% along its normal", "values": {"valence_offset_eV": 2.97, "conduction_offset_eV": 2.61, "work_of_separation_J_per_m2": 0.63, "shortest_distance_across_A": 2.79, "interface_dipole_eV": -1.91, "alignment": "staggered (type II), with the lower conduction edge in TiO₂ and the higher valence edge in BaO"}, "standard_errors": {"valence_offset_eV": 0.2, "conduction_offset_eV": 0.2, "interface_dipole_eV": 0.2}, "definitions": {"valence_offset_eV": "The film's valence edge less the substrate's.", "conduction_offset_eV": "The film's conduction edge less the substrate's.", "work_of_separation_J_per_m2": "The energy to part the interface into two relaxed slabs, with the film still strained.", "shortest_distance_across_A": "The shortest distance between an atom of the substrate and one of the film.", "interface_dipole_eV": "How far joining raises the film's levels against the substrate's, from where a common vacuum level puts them.", "standard_errors": "Rough allowances for tied endings, a field in a slab, charge in r²SCAN's bands or a semimetal's gap on the k-mesh. They aren't statistical, and leave out the method's own error."}, "search": ["the learned potential PET-MAD, with D3's dispersion, relaxed 32 placings, and has a work of separation of 0.80 J/m² for this one", "TiO₂ ends, before relaxing and in one cell of its face, in O₂, Ti₂ at 1.0 Å, O₂ at 1.9 Å, O₂ at 2.3 Å", "BaO ends, before relaxing and in one cell of its face, in BaO, BaO at 2.8 Å"], "other_endings": [], "bonding": "shortest distance across 2.79 Å (Ba–O, the film's atom first); contacts within 1.17 times their covalent radii and 0.7 Å of both atoms' shortest: Ba–O 6.8 per nm² at 2.79 Å", "structure": {"cell_A": [[5.353, 0.0, 0.0], [0.0, 5.459, 0.0], [0.0, 0.0, 51.2]], "symbols": "O O Ti Ti O O O O Ti Ti O O O O Ti Ti O O O O Ti Ti O O O O Ti Ti O O O O Ti Ti O O O O Ti Ti O O O O Ti Ti O O Ba O Ba O Ba O Ba O Ba O Ba O Ba O Ba O Ba O Ba O Ba O Ba O Ba O Ba O", "substrate_atoms": 48, "positions_from_the_learned_potential_A": [[4.09, 4.95, 6.77], [5.28, 2.22, 6.77], [4.23, 1.0, 7.75], [5.14, 3.73, 7.75], [0.07, 0.15, 8.75], [3.95, 2.88, 8.75], [1.33, 3.52, 9.01], [2.68, 0.79, 9.01], [1.42, 5.18, 10.03], [2.59, 2.45, 10.04], [2.69, 4.19, 11.0], [1.33, 1.46, 11.0], [3.99, 2.12, 11.39], [0.02, 4.85, 11.39], [4.01, 3.83, 12.35], [5.35, 1.1, 12.35], [5.35, 2.83, 13.32], [4.01, 0.1, 13.32], [1.34, 0.79, 13.71], [2.68, 3.52, 13.71], [1.34, 2.52, 14.68], [2.68, 5.25, 14.68], [2.68, 1.52, 15.65], [1.34, 4.25, 15.65], [4.01, 4.94, 16.04], [5.35, 2.21, 16.04], [4.01, 1.21, 17.01], [5.35, 3.94, 17.01], [5.35, 0.21, 17.99], [4.01, 2.94, 17.99], [1.34, 3.62, 18.37], [2.68, 0.9, 18.37], [1.34, 5.35, 19.35], [2.68, 2.62, 19.35], [2.72, 4.34, 20.33], [1.29, 1.61, 20.33], [3.98, 2.23, 20.74], [0.03, 4.96, 20.74], [4.08, 4.0, 21.66], [5.29, 1.27, 21.66], [5.3, 2.89, 22.77], [4.06, 0.16, 22.77], [1.33, 0.85, 22.92], [2.68, 3.58, 22.92], [1.51, 2.75, 23.94], [2.5, 0.02, 23.94], [2.57, 1.54, 24.96], [1.44, 4.27, 24.96], [3.34, 2.45, 44.43], [0.66, 2.44, 44.27], [0.66, 2.45, 41.65], [3.34, 2.45, 41.71], [3.34, 2.45, 38.83], [0.66, 2.45, 38.83], [0.66, 2.45, 36.03], [3.34, 2.45, 36.03], [3.34, 2.45, 33.22], [0.66, 2.45, 33.22], [0.66, 2.45, 30.39], [3.33, 2.45, 30.48], [0.68, 5.19, 27.53], [0.62, 2.41, 27.8], [0.66, 5.18, 44.43], [3.34, 5.17, 44.27], [3.34, 5.18, 41.65], [0.66, 5.18, 41.71], [0.66, 5.18, 38.83], [3.34, 5.18, 38.83], [3.34, 5.18, 36.03], [0.66, 5.18, 36.03], [0.66, 5.18, 33.22], [3.34, 5.18, 33.22], [3.34, 5.18, 30.39], [0.68, 5.18, 30.49], [3.32, 2.46, 27.53], [3.37, 5.14, 27.81]], "relaxed_positions_A": [[4.09, 4.95, 6.77], [5.28, 2.22, 6.77], [4.23, 1.0, 7.75], [5.14, 3.73, 7.75], [0.07, 0.15, 8.75], [3.95, 2.88, 8.75], [1.33, 3.52, 9.01], [2.68, 0.79, 9.01], [1.42, 5.18, 10.03], [2.59, 2.45, 10.04], [2.69, 4.19, 11.0], [1.33, 1.46, 11.0], [3.99, 2.12, 11.39], [0.02, 4.85, 11.39], [4.01, 3.83, 12.35], [5.35, 1.1, 12.35], [5.35, 2.83, 13.32], [4.01, 0.1, 13.32], [1.34, 0.79, 13.71], [2.68, 3.52, 13.71], [1.34, 2.52, 14.68], [2.68, 5.25, 14.68], [2.68, 1.52, 15.65], [1.34, 4.25, 15.65], [4.01, 4.94, 16.04], [5.35, 2.21, 16.04], [4.01, 1.21, 17.01], [5.35, 3.94, 17.01], [5.35, 0.21, 17.99], [4.01, 2.94, 17.99], [1.34, 3.62, 18.37], [2.68, 0.9, 18.37], [1.34, 5.35, 19.35], [2.68, 2.62, 19.35], [2.71, 4.34, 20.33], [1.31, 1.61, 20.33], [4.0, 2.26, 20.72], [0.01, 4.99, 20.72], [4.07, 4.01, 21.66], [5.3, 1.28, 21.66], [5.31, 2.92, 22.75], [4.05, 0.19, 22.75], [1.32, 0.86, 22.95], [2.69, 3.59, 22.95], [1.5, 2.75, 23.95], [2.51, 0.02, 23.95], [2.58, 1.54, 24.96], [1.43, 4.27, 24.96], [3.34, 2.43, 44.4], [0.66, 2.42, 44.24], [0.66, 2.43, 41.62], [3.33, 2.43, 41.68], [3.34, 2.43, 38.8], [0.66, 2.43, 38.8], [0.66, 2.43, 36.0], [3.34, 2.43, 36.0], [3.34, 2.43, 33.19], [0.66, 2.43, 33.19], [0.65, 2.44, 30.36], [3.32, 2.43, 30.39], [0.68, 5.17, 27.5], [0.62, 2.4, 27.76], [0.66, 5.16, 44.4], [3.34, 5.15, 44.24], [3.34, 5.16, 41.62], [0.66, 5.16, 41.68], [0.66, 5.16, 38.8], [3.34, 5.16, 38.8], [3.34, 5.16, 36.0], [0.66, 5.16, 36.0], [0.66, 5.16, 33.19], [3.34, 5.16, 33.19], [3.35, 5.16, 30.36], [0.68, 5.16, 30.39], [3.32, 2.44, 27.5], [3.39, 5.13, 27.76]], "largest_force_eV_per_A": 0.02}, "notes_on_the_results": {"warnings": ["The slab of TiO₂ carries a field, by which its levels are put 0.23 eV lower at the interface than in its middle. The values are less sure for that.", "The slab of BaO carries a field, by which its levels are put 0.17 eV higher at the interface than in its middle. The values are less sure for that.", "In r²SCAN's narrower gaps the two crystals' bands overlap, so charge that passes between them may make the offsets too small."]}, "run_times": ["structure search with the learned potential PET-MAD and D3 (76 atoms): 191 s on 16 vCPUs (AMD EPYC).", "r²SCAN+rVV10 potentials and edges of a bulk crystal in our DFT code, 2 runs (2 to 6 atoms): 4 to 7 s each on 16 vCPUs (AMD EPYC, Intel Xeon).", "HSE06 band edges of a bulk crystal in our DFT code, 2 runs (2 to 6 atoms): 5 to 8 s each on 16 vCPUs (AMD EPYC).", "r²SCAN+rVV10 relaxation of a slab in our DFT code, 3 runs (28 to 76 atoms): 26 to 195 s each on 16 vCPUs (AMD EPYC).", "r²SCAN+rVV10 single point of a slab in our DFT code, 3 runs (28 to 76 atoms): 12 to 48 s each on 16 vCPUs (AMD EPYC)."]}